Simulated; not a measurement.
{"series": "Adsorption of the methylaluminium chlorides on Si(100)-(2×1), with one NH₂ and one H on each dimer, and every NH₂ on the same side of the row, beyond DFT", "what_changes": "the number of Cl", "about": "These values are gathered from the members' own records, and the series may have further members that aren't given here. A pair of members is compared in the methods that have both. The methods disagree on it if two put it in opposite orders, each by more than any stated margin, and it's otherwise too close to tell if one is within that margin. Signs are counted likewise. A percentage is null where the mean size is within the margin. Agreement between methods doesn't show that they're right.", "quantities": [{"quantity": "adsorption energy, in eV", "methods_and_checks": ["Plane-wave PAW DFT, with one adsorbate in a periodic slab's cell. A learned potential proposed the poses, r²SCAN+rVV10 relaxed the best, and the other functionals took its lowest structure, which they relaxed again on metals and left as it was elsewhere, so another form may be lower in them. Each value is for the lowest structure found in which the adsorbate stays whole, counted from the clean slab and the free adsorbate, and is negative for binding. A member that reacted in every start, or in effect in its lowest structure, is missing. Reactions weren't searched for and no barrier was calculated, so a member with no remark on a lower product may be only metastable too. Members can also differ in their cell, as each one's coverage shows, and unlike surfaces in their slab's thickness and in how fully they're ended. The methods beyond DFT are single points on r²SCAN+rVV10's structures. The RPA takes the whole slab and PBEsol's orbitals, and rSE adds renormalised single excitations. A CCSD(T)-corrected value is RPA+rSE's on the slab, or failing that r²SCAN+rVV10's, plus CCSD(T)'s difference from it on a capped cluster."], "members": [{"member": "AlMe3", "note": "0.8 per nm²; Al bonded to the surface's N at 2.04 Å; counted from the monomer, though its vapour can be largely dimers; in r²SCAN+rVV10 its class is unchecked against measurements; in CCSD(T) its class is unchecked against measurements", "CCSD(T)-corrected": -1.32, "RPA+rSE": -1.36, "RPA": -1.19, "r²SCAN+rVV10": -1.36, "rev-vdW-DF2": -1.22, "RPBE-D3": -1.19, "HSE06-D3": -1.42, "ωB97M-V": -1.38}, {"member": "AlMe2Cl", "note": "0.8 per nm²; Al bonded to the surface's N at 2.01 Å, hydrogen-bonded; counted from the monomer, though its vapour can be largely dimers; in r²SCAN+rVV10 its class is unchecked against measurements; in CCSD(T) its class is unchecked against measurements", "CCSD(T)-corrected": -1.6, "RPA+rSE": -1.63, "RPA": -1.48, "r²SCAN+rVV10": -1.63, "rev-vdW-DF2": -1.51, "RPBE-D3": -1.45, "HSE06-D3": -1.71, "ωB97M-V": -1.66}, {"member": "AlCl3", "note": "0.8 per nm²; Al bonded to the surface's N at 1.95 Å, hydrogen-bonded; counted from the monomer, though its vapour can be largely dimers; in r²SCAN+rVV10 its class is unchecked against measurements; in CCSD(T) its class is unchecked against measurements", "CCSD(T)-corrected": -2.09, "RPA+rSE": -2.09, "RPA": -1.96, "r²SCAN+rVV10": -2.11, "rev-vdW-DF2": -1.97, "RPBE-D3": -1.93, "HSE06-D3": -2.24, "ωB97M-V": -2.15}], "agreement": {"margin": 0.05, "all methods": {"on_each_member's_sign": {"agree": 3, "disagree": 0}, "on_each_pair's_order": {"agree": 3, "disagree": 0}}, "RPA+rSE against CCSD(T)-corrected": {"on_each_member's_sign": {"agree": 3, "disagree": 0}, "on_each_pair's_order": {"agree": 3, "disagree": 0}, "mean_difference": -0.0233, "mean_absolute_difference_as_percent_of_the_mean_size": 1.4, "mean_absolute_difference_in_changes_between_members_as_percent_of_their_mean_size": 5.2}, "RPA against CCSD(T)-corrected": {"on_each_member's_sign": {"agree": 3, "disagree": 0}, "on_each_pair's_order": {"agree": 3, "disagree": 0}, "mean_difference": 0.127, "mean_absolute_difference_as_percent_of_the_mean_size": 7.6, "mean_absolute_difference_in_changes_between_members_as_percent_of_their_mean_size": 1.3}, "r²SCAN+rVV10 against CCSD(T)-corrected": {"on_each_member's_sign": {"agree": 3, "disagree": 0}, "on_each_pair's_order": {"agree": 3, "disagree": 0}, "mean_difference": -0.03, "mean_absolute_difference_as_percent_of_the_mean_size": 1.8, "mean_absolute_difference_in_changes_between_members_as_percent_of_their_mean_size": 2.6}, "rev-vdW-DF2 against CCSD(T)-corrected": {"on_each_member's_sign": {"agree": 3, "disagree": 0}, "on_each_pair's_order": {"agree": 3, "disagree": 0}, "mean_difference": 0.103, "mean_absolute_difference_as_percent_of_the_mean_size": 6.2, "mean_absolute_difference_in_changes_between_members_as_percent_of_their_mean_size": 3.9}, "RPBE-D3 against CCSD(T)-corrected": {"on_each_member's_sign": {"agree": 3, "disagree": 0}, "on_each_pair's_order": {"agree": 3, "disagree": 0}, "mean_difference": 0.147, "mean_absolute_difference_as_percent_of_the_mean_size": 8.8, "mean_absolute_difference_in_changes_between_members_as_percent_of_their_mean_size": 3.9}, "HSE06-D3 against CCSD(T)-corrected": {"on_each_member's_sign": {"agree": 3, "disagree": 0}, "on_each_pair's_order": {"agree": 3, "disagree": 0}, "mean_difference": -0.12, "mean_absolute_difference_as_percent_of_the_mean_size": 7.2, "mean_absolute_difference_in_changes_between_members_as_percent_of_their_mean_size": 6.5}, "ωB97M-V against CCSD(T)-corrected": {"on_each_member's_sign": {"agree": 3, "disagree": 0}, "on_each_pair's_order": {"agree": 3, "disagree": 0}, "mean_difference": -0.06, "mean_absolute_difference_as_percent_of_the_mean_size": 3.6, "mean_absolute_difference_in_changes_between_members_as_percent_of_their_mean_size": 0.0}}}]}